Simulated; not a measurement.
{"material": "amorphous Mg₄₃Al₃₀Si₂₇ oxide", "family": "silicate, aluminate and oxynitride glasses", "design": {"Al": 30, "Mg": 43, "Sr": 0, "La": 0, "Y": 0, "Sc": 0, "Ta": 0, "Ti": 0, "nitrogen": 0}, "nominal_atomic_percent": {"Mg": 17.77, "Al": 12.4, "Si": 11.16, "O": 58.68}, "method": "One small cell of this glass, which a learned potential quenched from the melt. r²SCAN in the DFT code relaxed the atoms without spin, in a cell whose volume the potential had set, and HSE06 was run on the result. A gap lies between a cell's highest filled and lowest empty levels at Γ, so tail and defect states count. The formation energy is from the elements' crystals and O₂ and N₂ molecules, with no correction. The quench is many orders of magnitude faster than any real melt's, and the glass has no hydrogen or pores, so a deposited film may be denser or lighter. This composition may crystallise or unmix when it is really melted.", "check_against_measurements": "None of these values has been checked against measurements.", "atoms_in_the_cell": {"Al": 10, "Mg": 14, "O": 47, "Si": 9}, "shows_crystalline_order": false, "formation_energy_ev_per_atom": -2.99, "r2scan_gap_ev": 4.304, "hse06_gap_ev": 5.377, "relaxation": {"converged": true, "steps": 5, "energy_change_ev": -0.055, "largest_force_left_ev_per_angstrom": 0.024}, "structure_from_the_learned_potential": {"cubic_cell_side_angstrom": 9.931, "positions_angstrom": {"Al": [[1.222, 4.569, 1.261], [8.951, 5.438, 4.368], [1.859, 6.486, 4.124], [5.879, 8.291, 2.488], [7.037, 5.239, 9.155], [6.444, 5.37, 2.456], [5.264, 0.126, 5.158], [5.285, 7.411, 7.654], [7.49, 0.071, 7.082], [6.711, 7.372, 5.074]], "Mg": [[9.745, 0.155, 0.029], [5.338, 2.648, 7.278], [8.772, 2.842, 2.271], [6.422, 2.886, 4.198], [1.254, 3.275, 4.421], [9.754, 7.926, 6.381], [2.095, 1.998, 1.394], [3.624, 9.303, 0.143], [8.921, 7.799, 2.549], [1.639, 9.34, 2.514], [0.193, 4.52, 7.319], [5.088, 3.289, 0.199], [0.486, 1.177, 6.821], [2.231, 6.816, 8.518]], "O": [[8.424, 4.19, 8.53], [3.634, 9.604, 5.557], [0.238, 6.323, 3.4], [9.741, 8.182, 0.724], [8.06, 1.621, 3.723], [0.205, 6.99, 8.202], [0.77, 3.344, 2.457], [4.596, 9.506, 1.929], [0.058, 4.485, 5.398], [2.924, 5.092, 4.595], [2.643, 1.014, 3.082], [9.725, 9.453, 3.282], [3.535, 7.791, 7.418], [1.342, 2.731, 7.475], [2.582, 7.574, 2.881], [1.402, 9.408, 7.175], [2.063, 5.022, 8.025], [7.863, 4.381, 3.324], [5.243, 4.457, 3.358], [5.768, 5.815, 8.153], [5.264, 6.334, 5.278], [6.067, 8.821, 4.173], [7.984, 9.364, 8.745], [2.749, 5.281, 1.683], [5.518, 8.429, 9.189], [6.49, 2.599, 8.906], [2.991, 7.463, 0.248], [8.785, 2.019, 0.369], [8.343, 6.738, 5.457], [1.688, 7.596, 5.5], [8.613, 1.587, 7.669], [4.206, 2.096, 1.386], [6.469, 8.342, 6.665], [6.127, 1.022, 6.419], [4.966, 6.81, 1.975], [5.166, 1.373, 3.857], [5.128, 3.671, 5.68], [0.007, 5.578, 0.546], [7.175, 6.9, 3.104], [3.894, 3.039, 8.525], [8.731, 9.693, 5.759], [7.153, 8.763, 1.328], [1.758, 0.222, 0.614], [1.762, 3.369, 0.064], [7.826, 6.882, 9.534], [6.466, 4.678, 0.808], [0.481, 1.537, 4.917]], "Si": [[9.185, 0.628, 4.367], [9.526, 6.91, 9.702], [7.057, 8.432, 9.697], [2.358, 3.495, 8.47], [8.119, 2.567, 8.893], [2.612, 8.687, 6.362], [4.195, 1.032, 2.605], [3.356, 6.759, 1.659], [4.576, 4.926, 4.8]]}}, "structure_relaxed_by_dft": {"cubic_cell_side_angstrom": 9.931, "positions_angstrom": {"Al": [[1.213, 4.575, 1.265], [8.971, 5.409, 4.369], [1.875, 6.477, 4.114], [5.882, 8.295, 2.473], [7.038, 5.24, 9.141], [6.451, 5.379, 2.436], [5.269, 0.119, 5.145], [5.293, 7.386, 7.629], [7.491, 0.073, 7.075], [6.72, 7.377, 5.072]], "Mg": [[9.72, 0.158, 0.108], [5.328, 2.65, 7.269], [8.765, 2.858, 2.276], [6.438, 2.902, 4.217], [1.262, 3.239, 4.427], [9.756, 7.905, 6.366], [2.093, 2.03, 1.422], [3.576, 9.341, 0.174], [8.949, 7.779, 2.554], [1.668, 9.375, 2.565], [0.206, 4.492, 7.317], [5.102, 3.266, 0.198], [0.505, 1.165, 6.836], [2.229, 6.812, 8.524]], "O": [[8.417, 4.178, 8.519], [3.64, 9.587, 5.546], [0.25, 6.301, 3.398], [9.735, 8.18, 0.733], [8.076, 1.623, 3.736], [0.188, 6.996, 8.203], [0.765, 3.343, 2.465], [4.555, 9.507, 1.959], [0.057, 4.447, 5.401], [2.939, 5.089, 4.596], [2.649, 1.068, 3.106], [9.725, 9.449, 3.291], [3.537, 7.759, 7.397], [1.351, 2.723, 7.488], [2.588, 7.592, 2.892], [1.424, 9.395, 7.174], [2.065, 5.02, 8.032], [7.86, 4.384, 3.325], [5.257, 4.467, 3.351], [5.765, 5.791, 8.138], [5.271, 6.341, 5.267], [6.084, 8.82, 4.166], [7.986, 9.369, 8.74], [2.734, 5.303, 1.674], [5.504, 8.423, 9.16], [6.485, 2.569, 8.895], [2.959, 7.501, 0.257], [8.782, 2.034, 0.366], [8.349, 6.726, 5.426], [1.686, 7.583, 5.494], [8.615, 1.591, 7.659], [4.201, 2.094, 1.388], [6.476, 8.331, 6.66], [6.128, 1.018, 6.409], [4.955, 6.821, 1.941], [5.184, 1.38, 3.856], [5.136, 3.685, 5.678], [9.925, 5.576, 0.536], [7.174, 6.914, 3.052], [3.889, 3.011, 8.533], [8.74, 9.677, 5.769], [7.13, 8.834, 1.303], [1.731, 0.255, 0.661], [1.76, 3.374, 0.073], [7.803, 6.887, 9.54], [6.486, 4.664, 0.794], [0.493, 1.511, 4.93]], "Si": [[9.19, 0.624, 4.379], [9.507, 6.916, 9.7], [7.033, 8.451, 9.684], [2.357, 3.497, 8.484], [8.109, 2.559, 8.887], [2.62, 8.666, 6.352], [4.196, 1.052, 2.62], [3.342, 6.783, 1.655], [4.591, 4.934, 4.787]]}}, "run_times": ["a learned potential's quench at 7 K/ps in LAMMPS, 4 melts to a run, 4 runs (399 to 404 atoms): 3,877 to 3,946 s each on 4 vCPUs (AMD EPYC).", "a learned potential's quench of 6 small cells in LAMMPS (80 atoms): 199 s on 4 vCPUs (AMD EPYC).", "r²SCAN relaxation, 6 runs (80 to 82 atoms): 16 to 44 s each on 16 vCPUs (AMD EPYC, Intel Xeon).", "r²SCAN single point, 6 runs (80 to 82 atoms): 5 to 19 s each on 16 vCPUs (AMD EPYC, Intel Xeon).", "HSE06 single point, 6 runs (80 to 82 atoms): 14 to 23 s each on 16 vCPUs (AMD EPYC, Intel Xeon)."]}